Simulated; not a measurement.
{"series": "Adsorption of SiH2(NHtBu)2 on metals with adsorbed O", "what_changes": "the metal, with its usual cover of O", "about": "These values are gathered from the members' own records, and the series may have further members that aren't given here. A pair of members is compared in the methods that have both. The methods disagree on it if two put it in opposite orders, each by more than any stated margin, and it's otherwise too close to tell if one is within that margin. Signs are counted likewise. A percentage is null where the mean size is within the margin. Agreement between methods doesn't show that they're right.", "quantities": [{"quantity": "adsorption energy, in eV", "methods_and_checks": ["Plane-wave PAW DFT, with one adsorbate in a periodic slab's cell. A learned potential proposed the poses, r²SCAN+rVV10 relaxed the best, and the other functionals took its lowest structure, which they relaxed again on metals and left as it was elsewhere, so another form may be lower in them. Each value is for the lowest structure found in which the adsorbate stays whole, counted from the clean slab and the free adsorbate, and is negative for binding. A member that reacted in every start, or in effect in its lowest structure, is missing. Reactions weren't searched for and no barrier was calculated, so a member with no remark on a lower product may be only metastable too. Members can also differ in their cell, as each one's coverage shows, and unlike surfaces in their slab's thickness and in how fully they're ended."], "members": [{"member": "Mo(110), with half a layer of O in threefold hollows (2×1)", "note": "0.6 per nm²; H bonded to the surface's Mo at 1.92 Å, hydrogen-bonded; the search also met a lower product of a reaction, at -2.53 eV in r²SCAN+rVV10; its class is unchecked against measurements", "r²SCAN+rVV10": -1.6, "rev-vdW-DF2": -1.38, "vdW-DF2": -1.04}, {"member": "Ru(0001), with a quarter layer of O in hcp hollows (2×2)", "note": "0.6 per nm²; H bonded to the surface's Ru at 1.75 Å, hydrogen-bonded; the search also met a lower product of a reaction, at -3.56 eV in r²SCAN+rVV10; its class is unchecked against measurements", "r²SCAN+rVV10": -1.92, "rev-vdW-DF2": -1.63, "vdW-DF2": -1.28}, {"member": "W(110), with half a layer of O in threefold hollows (2×1)", "note": "0.6 per nm²; H bonded to the surface's W at 1.91 Å, hydrogen-bonded; the search also met a lower product of a reaction, at -2.24 eV in r²SCAN+rVV10; its class is unchecked against measurements", "r²SCAN+rVV10": -1.47, "rev-vdW-DF2": -1.25, "vdW-DF2": -0.95}], "agreement": {"margin": 0.05, "all methods": {"on_each_member's_sign": {"agree": 3, "disagree": 0}, "on_each_pair's_order": {"agree": 3, "disagree": 0}}, "rev-vdW-DF2 against r²SCAN+rVV10": {"on_each_member's_sign": {"agree": 3, "disagree": 0}, "on_each_pair's_order": {"agree": 3, "disagree": 0}, "mean_difference": 0.243, "mean_absolute_difference_as_percent_of_the_mean_size": 14.6, "mean_absolute_difference_in_changes_between_members_as_percent_of_their_mean_size": 15.6}, "vdW-DF2 against r²SCAN+rVV10": {"on_each_member's_sign": {"agree": 3, "disagree": 0}, "on_each_pair's_order": {"agree": 3, "disagree": 0}, "mean_difference": 0.573, "mean_absolute_difference_as_percent_of_the_mean_size": 34.5, "mean_absolute_difference_in_changes_between_members_as_percent_of_their_mean_size": 26.7}}}]}